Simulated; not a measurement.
{"formula": "Y5Sc5Sn6", "space_group": "Amm2", "property": "Bader charges", "method": {"name": "r²SCAN, with Bader's analysis of the density", "program": "our DFT code", "known_error": "In our tests on over 100 crystals, our DFT code's and VASP's mean charges of an element differed by 0.01 e in the median, and by about 0.3 e at most, in perchlorates, where our DFT code's match a calculation with all the electrons."}, "notes": ["Sites are numbered by element in the order of the structure's list, and are given only where an element's atoms differ by 0.05 e or more.", "A Bader charge is not an oxidation state: in a salt it's usually smaller, and in an alloy it also counts how the atoms share the space.", "Our own script averages the atoms' charges, and gives any maximum of the density on a bond between two like atoms of a non-metal or metalloid to those atoms.", "Electrons between the atoms, as in an electride, count as an atom's unless the density has a maximum there.", "The values leave out spin–orbit coupling."], "caution": "The crystal's structure or ground state is in some doubt; see the notes after the results.", "structure": {"cell": {"a": 6.264, "b": 15.059, "c": 8.757}, "sites": [["Y", "2a", 0, 0, 0], ["Y", "4d", 0, 0.1189, 0.3644], ["Y", "4e", 0.5, 0.1199, 0.1241], ["Sc", "2b", 0.5, 0, 0.4876], ["Sc", "8f", 0.2506, 0.1672, 0.7441], ["Sn", "2a", 0, 0, 0.6437], ["Sn", "2b", 0.5, 0, 0.8397], ["Sn", "4d", 0, 0.2002, 0.0446], ["Sn", "4e", 0.5, 0.1955, 0.4457]], "relaxed_in": "r²SCAN", "starting_structure": "a guess, made by putting other elements into another crystal's structure, and relaxing or resizing it with learned potentials"}, "values": {"mean_charges_e": {"Y": 1.27, "Sc": 1.36, "Sn": -2.19}, "charges_of_unlike_sites_e": {"Y1": 0.81, "Y2": 1.37, "Y3": 1.38, "Sc1": 1.24, "Sc2": 1.39}, "mean_basin_volumes_Å3": {"Y": 21.0, "Sc": 14.1, "Sn": 39.7}}, "ground_state": {"method": "r²SCAN", "program": "our DFT code", "energy_above_hull_meV_per_atom": 4, "magnetic_order": "ferromagnetic", "kind_of_order_is_decided_in_this_method": false}, "notes_on_the_results": {"notes": ["The remaining notes are on the crystal's structure and ground state.", "The magnetic order is undecided, since the lowest states are too close to rank with confidence. DFT often gives a metal weak moments that the real one lacks, so this one's may not be real."]}, "run_times": {"this_property": ["Our DFT code, r²SCAN single point with Bader charges (16 atoms, 252 k-points, spin-polarised): 1.9 min on 16 vCPUs (AMD EPYC)."]}}